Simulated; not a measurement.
{"material": "P2₁/m Bi₂In₄S₉(001) on P-3m1 BaMg₂P₂(0001)", "family": "junctions of semiconductors and insulators", "design": {"substrate": "BaMg2P2", "film": "Bi2In4S9", "fit": 1}, "method": "One abrupt interface between two stoichiometric slabs in vacuum, at 0 K, with the film strained to the substrate. Indices are on the axes of each space group's standard setting. Each crystal was relaxed beforehand in r²SCAN+rVV10 in VASP. The learned potential PET-MAD ranked its faces and endings, and with D3 chose the arrangement, and but for magnetic metals and some other magnets set the film's thinning and inner displacements and each slab's far face, which DFT holds as they are. r²SCAN+rVV10 in our DFT code (PAW, 480 eV, dipole correction) relaxed up to 6 Å on each side of the interface, and the same atoms of each slab alone, for up to three pairs of endings. The values are those of the pair with the highest work of separation less the cost of its two cuts, which is the potential's less what the bare slabs gain in DFT. Band edges are those of the unstrained bulk crystals in HSE06, plus any spin–orbit shift, lined up by the atoms' potentials in each slab's middle, and followed to the interface along any field there. The spin–orbit shifts of Bi₂In₄S₉ are HSE06's own, on that build. They're how far the whole zone's edges move, against the mean potential, when the coupling is turned on. The spin–orbit shifts of BaMg₂P₂ are from r²SCAN in VASP.", "check_against_measurements": {"summary": "The valence offsets were compared with published measurements on 103 pairs, whatever face was measured, and the conduction offsets on 40, many of them derived from measured gaps. They were 0.91 and 0.93 eV off (root mean square). Half of the valence offsets were within 0.38 eV, but 19 missed by over 1 eV, and the worst by 3.9 eV. Sorted afterwards, those with a face that is said to be made neutral by a partly filled plane, or with a warning of a field, did no better than predicting no change, and those with a gap of over 6 eV were about 1.2 eV off. The work and the dipole are unchecked. About a fifth of the library was added after this comparison: most of its magnets, ordered alloys and semimetals, every crystal of over 24 atoms, and those with Pr, Nd or a noble gas.", "properties": {"valence offset": {"bar": "missed, with a mean error in a change of 0.92 eV, against a bar of 0.35 and 1.76 for predicting no change", "least_change_taken_as_resolved": "0.95 eV"}, "conduction offset": {"bar": "missed, with a mean error in a change of 0.70 eV, against a bar of 0.35 and 1.42 for predicting no change", "least_change_taken_as_resolved": "0.95 eV"}}}, "warnings": ["Only those faces of Bi₂In₄S₉ that have small cells were tried, so it may have one of lower energy.", "Nothing tests how far the two crystals would react in time, or whether this interface could be grown. Other faces, endings or oxygen contents can give very different values."], "caution": "Some of these results are doubtful; see the notes after them.", "substrate": {"formula": "BaMg2P2", "space_group": "P-3m1", "lattice_lengths_A": [4.35, 4.35, 7.578], "face": "(0001)", "cells_in_the_ending": 1, "outer_planes_before_relaxing": "Mg, P at 0.8 Å, Ba at 2.9 Å", "on_the_relaxed_bare_face": "each element's outermost atom lies at a depth of 0.0 Å for Mg, 0.6 Å for P and 2.7 Å for Ba", "hse06_gap_eV": 1.76, "r2scan_rvv10_gap_without_spin_orbit_coupling_eV": 1.44, "spin_orbit_coupling_included": true, "bare_ionisation_energy_eV": 4.38, "bare_electron_affinity_eV": 2.63}, "film": {"formula": "Bi2In4S9", "space_group": "P2_1/m", "lattice_lengths_A": [11.127, 3.925, 16.244], "face": "(001)", "cells_in_the_ending": 1, "outer_planes_before_relaxing": "Bi, InS₂ at 0.3 Å, S at 0.7 Å, S at 2.6 Å", "on_the_relaxed_bare_face": "each element's outermost atom lies at a depth of 0.0 Å for S, 0.5 Å for Bi and 0.9 Å for In", "note": "The lattice lengths are the unstrained crystal's, and the bare levels the strained film's.", "hse06_gap_eV": 2.17, "r2scan_rvv10_gap_without_spin_orbit_coupling_eV": 2.06, "spin_orbit_coupling_included": true, "bare_ionisation_energy_eV": 6.18, "bare_electron_affinity_eV": 4.01}, "fit": "2 cells of Bi₂In₄S₉(001) on 5 of BaMg₂P₂(0001), with [010] along [1-100], in 81.9 Å² and 195 atoms; the film is strained by −2.3% and −4.0% in the plane and +2.9% along its normal", "values": {"valence_offset_eV": -1.65, "conduction_offset_eV": -1.23, "work_of_separation_J_per_m2": 0.87, "shortest_distance_across_A": 2.52, "interface_dipole_eV": 0.15, "alignment": "staggered (type II), with the lower conduction edge in Bi₂In₄S₉ and the higher valence edge in BaMg₂P₂"}, "standard_errors": {}, "definitions": {"valence_offset_eV": "The film's valence edge less the substrate's.", "conduction_offset_eV": "The film's conduction edge less the substrate's.", "work_of_separation_J_per_m2": "The energy to part the interface into two relaxed slabs, with the film still strained.", "shortest_distance_across_A": "The shortest distance between an atom of the substrate and one of the film.", "interface_dipole_eV": "How far joining raises the film's levels against the substrate's, from where a common vacuum level puts them."}, "search": ["the learned potential PET-MAD, with D3's dispersion, relaxed 48 placings of 3 pairs of endings, and has a work of separation of 0.99 J/m² for this one", "BaMg₂P₂ ends, before relaxing and in one cell of its face, in Mg, P at 0.8 Å, Ba at 2.9 Å", "Bi₂In₄S₉ ends, before relaxing and in one cell of its face, in Bi, InS₂ at 0.3 Å, S at 0.7 Å, S at 2.6 Å"], "other_endings": ["in the same DFT with Bi₂In₄S₉ ending in S, BiS at 0.4 Å, In at 0.8 Å, S at 1.8 Å, which ranks 0.26 J/m² behind: valence offset −1.68 eV, conduction offset −1.26 eV, dipole +0.33 eV and work of separation 0.49 J/m², with a bare ionisation energy of 6.40 eV for Bi₂In₄S₉ and S–Mg nearest across (its joined cell's furthest atom, of Bi, moved 0.46 Å)", "in the same DFT with Bi₂In₄S₉ ending in Bi, S at 0.3 Å, S at 2.6 Å, InS at 3.0 Å (the cut goes through a plane of InS₂, and leaves it partly filled, with S), which ranks 0.52 J/m² behind: valence offset −0.27 eV, conduction offset +0.15 eV, dipole +0.16 eV and work of separation 0.34 J/m², with a bare ionisation energy of 4.81 eV for Bi₂In₄S₉ and S–Mg nearest across (its joined cell's furthest atom, of S, moved 1.40 Å; less sure, for a rearranged joined cell and a rearranged bare slab)"], "bonding": "shortest distance across 2.52 Å (S–Mg, the film's atom first); contacts within 1.17 times their covalent radii and 0.7 Å of both atoms' shortest: S–Mg 4.9 per nm² at 2.52–2.65 Å, Bi–P 2.4 per nm² at 2.77–2.98 Å, Bi–Mg 2.4 per nm² at 3.22–3.28 Å", "structure": {"cell_A": [[0.0, 7.534, 0.0], [-10.875, -3.767, 0.0], [0.0, 0.0, 69.12]], "symbols": "Mg P Ba P Mg Mg P Ba P Mg Mg P Ba P Mg Mg P Ba P Mg Mg P Ba P Mg Mg P Ba P Mg Mg P Ba P Mg Mg P Ba P Mg Mg P Ba P Mg Mg P Ba P Mg Mg P Ba P Mg Mg P Ba P Mg Mg P Ba P Mg Mg P Ba P Mg Mg P Ba P Mg In S S S In S In Bi S S S S Bi In S In S S S In Bi S S In S S In S S Bi In S S S In S In Bi S S S S Bi In S In S S S In Bi S S In S S In S S Bi In S S S In S In Bi S S S S Bi In S In S S S In Bi S S In S S In S S Bi In S S S In S In Bi S S S S Bi In S In S S S In Bi S S In S S In S S Bi", "substrate_atoms": 75, "positions_from_the_learned_potential_A": [[-6.53, 1.26, 7.2], [-8.7, 2.51, 7.76], [-8.7, 0.0, 9.94], [-6.52, 1.26, 12.02], [-8.7, 2.51, 12.78], [-6.52, 1.26, 14.64], [-8.7, 2.51, 15.4], [-8.7, 0.0, 17.5], [-6.52, 1.26, 19.6], [-8.7, 2.51, 20.36], [-6.52, 1.26, 22.22], [-8.7, 2.51, 22.98], [-8.67, 0.02, 25.08], [-6.51, 1.23, 26.99], [-8.51, 2.63, 27.93], [-2.18, 1.26, 7.2], [-4.35, 2.51, 7.76], [-4.35, 0.0, 9.94], [-2.17, 1.26, 12.02], [-4.35, 2.51, 12.78], [-2.17, 1.26, 14.64], [-4.35, 2.51, 15.4], [-4.35, 0.0, 17.5], [-2.17, 1.26, 19.6], [-4.35, 2.51, 20.36], [-2.17, 1.26, 22.22], [-4.35, 2.51, 22.98], [-4.37, 0.01, 25.09], [-2.13, 1.31, 27.39], [-4.58, 2.61, 28.16], [-4.36, 5.02, 7.2], [-6.53, -1.26, 7.76], [-6.52, 3.77, 9.94], [-4.35, 5.02, 12.02], [-6.52, -1.26, 12.78], [-4.35, 5.02, 14.64], [-6.52, -1.26, 15.4], [-6.52, 3.77, 17.5], [-4.35, 5.02, 19.6], [-6.52, -1.26, 20.36], [-4.35, 5.02, 22.22], [-6.52, -1.26, 22.98], [-6.51, 3.76, 25.05], [-4.42, 4.99, 27.07], [-6.52, -1.2, 27.93], [-8.71, -2.51, 7.2], [-0.0, 2.51, 7.76], [-10.87, -3.76, 9.94], [-8.7, -2.51, 12.02], [-0.0, 2.51, 12.78], [-8.7, -2.51, 14.64], [-0.0, 2.51, 15.4], [0.0, 0.0, 17.5], [-8.7, -2.51, 19.6], [-0.0, 2.51, 20.36], [-8.7, -2.51, 22.22], [-0.0, 2.51, 22.98], [-10.86, 3.76, 25.16], [-8.63, -2.5, 26.99], [-10.55, -1.2, 27.9], [-0.01, 5.02, 7.2], [-2.18, 6.28, 7.76], [-2.17, 3.77, 9.94], [-0.0, 5.02, 12.02], [-2.17, 6.28, 12.78], [-0.0, 5.02, 14.64], [-2.17, 6.28, 15.4], [-2.17, 3.77, 17.5], [-0.0, 5.02, 19.6], [-2.17, 6.28, 20.36], [-0.0, 5.02, 22.22], [-2.17, 6.28, 22.98], [-2.19, 3.75, 25.18], [-0.08, 5.12, 27.47], [-2.48, 6.3, 27.85], [-8.94, 3.26, 61.54], [-0.45, 4.01, 61.92], [-7.38, -2.43, 61.59], [-3.57, 2.62, 60.14], [-1.06, 2.19, 60.23], [-9.58, 2.74, 59.15], [-7.92, 4.69, 58.59], [-3.82, 4.53, 58.24], [-1.27, 4.53, 58.09], [-6.36, 2.79, 57.81], [-9.04, -2.94, 56.27], [-3.3, 2.71, 55.86], [-0.66, 2.67, 55.72], [-7.5, 2.7, 55.37], [-6.07, 4.57, 54.29], [-3.52, 4.59, 53.93], [-0.92, 4.56, 53.86], [-8.85, 2.71, 52.98], [-3.52, 2.7, 52.25], [-7.51, 4.59, 52.16], [-0.6, 2.68, 50.38], [-6.32, 4.57, 50.03], [-9.64, -2.97, 49.98], [-4.62, 2.69, 49.98], [-2.72, 4.58, 49.54], [-0.61, 2.7, 47.75], [-9.58, -2.94, 47.31], [-4.56, 2.72, 47.3], [-7.88, 2.71, 47.25], [-2.73, 4.61, 46.91], [-6.68, 2.68, 45.13], [-10.68, -2.96, 45.03], [-5.35, 4.57, 44.29], [-2.4, 2.71, 43.42], [-10.67, 2.69, 43.35], [-8.13, 2.71, 42.99], [-6.7, 4.58, 41.91], [-2.67, 4.6, 41.56], [-0.03, 0.8, 41.42], [-5.15, 2.68, 41.02], [-7.85, 4.6, 39.59], [-2.11, 2.71, 39.18], [-10.35, 2.67, 39.05], [-6.31, 2.7, 38.69], [-4.88, 4.57, 37.61], [-2.34, 4.59, 37.25], [-10.61, -2.97, 37.19], [-7.66, 2.71, 36.31], [-2.33, 2.7, 35.58], [-6.33, 4.59, 35.48], [-10.31, 2.67, 33.69], [-5.1, 4.6, 33.34], [-8.57, -2.86, 33.48], [-3.43, 2.69, 33.2], [-1.39, 4.44, 33.0], [-10.2, 2.65, 31.04], [-8.11, -2.74, 31.03], [-3.41, 2.71, 30.54], [-7.03, 2.83, 30.0], [-1.2, 4.61, 30.26], [-8.94, -0.51, 61.54], [-0.45, 0.25, 61.92], [-7.38, 1.34, 61.59], [-3.57, -1.15, 60.14], [-1.06, 5.96, 60.23], [-9.58, -1.03, 59.15], [-7.92, 0.92, 58.59], [-3.82, 0.76, 58.24], [-1.27, 0.76, 58.09], [-6.36, -0.98, 57.81], [-9.04, 0.83, 56.27], [-3.3, -1.06, 55.86], [-0.66, 6.43, 55.72], [-7.5, -1.07, 55.37], [-6.07, 0.8, 54.29], [-3.52, 0.82, 53.93], [-0.92, 0.8, 53.86], [-8.85, -1.06, 52.98], [-3.52, -1.06, 52.25], [-7.51, 0.83, 52.16], [-0.6, 6.45, 50.38], [-6.32, 0.8, 50.03], [-9.64, 0.8, 49.98], [-4.62, -1.08, 49.98], [-2.72, 0.81, 49.54], [-0.61, 6.47, 47.75], [-9.58, 0.83, 47.31], [-4.56, -1.05, 47.3], [-7.88, -1.06, 47.25], [-2.73, 0.84, 46.91], [-6.68, -1.08, 45.13], [-10.68, 0.81, 45.03], [-5.35, 0.8, 44.29], [-2.4, 6.48, 43.42], [-10.67, -1.08, 43.35], [-8.13, -1.06, 42.99], [-6.7, 0.81, 41.91], [-2.67, 0.84, 41.56], [-0.03, 4.57, 41.42], [-5.15, -1.09, 41.02], [-7.85, 0.83, 39.59], [-2.11, 6.48, 39.18], [-10.35, -1.1, 39.05], [-6.31, -1.07, 38.69], [-4.88, 0.8, 37.61], [-2.34, 0.82, 37.25], [-10.61, 0.8, 37.19], [-7.66, -1.06, 36.31], [-2.33, 6.47, 35.58], [-6.33, 0.83, 35.48], [-10.58, -1.11, 34.36], [-5.11, 0.8, 33.34], [-8.56, 0.68, 33.48], [-3.35, -1.06, 33.28], [-1.38, 0.94, 32.98], [-10.02, -1.09, 30.37], [-8.17, 0.81, 31.01], [-3.19, 6.42, 30.52], [-6.52, -0.95, 30.44], [-1.54, 0.93, 30.14]], "relaxed_positions_A": [[-6.53, 1.26, 7.2], [-8.7, 2.51, 7.76], [-8.7, 0.0, 9.94], [-6.52, 1.26, 12.02], [-8.7, 2.51, 12.78], [-6.52, 1.26, 14.64], [-8.7, 2.51, 15.4], [-8.7, 0.0, 17.5], [-6.52, 1.26, 19.6], [-8.7, 2.51, 20.36], [-6.52, 1.26, 22.22], [-8.7, 2.51, 22.98], [-8.66, 0.02, 25.06], [-6.51, 1.24, 27.0], [-8.49, 2.64, 27.95], [-2.18, 1.26, 7.2], [-4.35, 2.51, 7.76], [-4.35, 0.0, 9.94], [-2.17, 1.26, 12.02], [-4.35, 2.51, 12.78], [-2.17, 1.26, 14.64], [-4.35, 2.51, 15.4], [-4.35, 0.0, 17.5], [-2.17, 1.26, 19.6], [-4.35, 2.51, 20.36], [-2.17, 1.26, 22.22], [-4.35, 2.51, 22.98], [-4.38, 0.01, 25.06], [-2.13, 1.31, 27.41], [-4.6, 2.61, 28.16], [-4.36, 5.02, 7.2], [-6.53, -1.26, 7.76], [-6.52, 3.77, 9.94], [-4.35, 5.02, 12.02], [-6.52, -1.26, 12.78], [-4.35, 5.02, 14.64], [-6.52, -1.26, 15.4], [-6.52, 3.77, 17.5], [-4.35, 5.02, 19.6], [-6.52, -1.26, 20.36], [-4.35, 5.02, 22.22], [-6.52, -1.26, 22.98], [-6.5, 3.76, 25.04], [-4.42, 5.0, 27.09], [-6.52, -1.19, 27.94], [-8.71, -2.51, 7.2], [-0.0, 2.51, 7.76], [-10.87, -3.76, 9.94], [-8.7, -2.51, 12.02], [0.0, 2.51, 12.78], [-8.7, -2.51, 14.64], [0.0, 2.51, 15.4], [0.0, 0.0, 17.5], [-8.7, -2.51, 19.6], [0.0, 2.51, 20.36], [-8.7, -2.51, 22.22], [0.0, 2.51, 22.98], [-10.84, 3.77, 25.1], [-8.62, -2.5, 27.0], [-10.53, -1.21, 27.92], [-0.01, 5.02, 7.2], [-2.18, 6.28, 7.76], [-2.17, 3.77, 9.94], [0.0, 5.02, 12.02], [-2.17, 6.28, 12.78], [0.0, 5.02, 14.64], [-2.17, 6.28, 15.4], [-2.17, 3.77, 17.5], [0.0, 5.02, 19.6], [-2.17, 6.28, 20.36], [0.0, 5.02, 22.22], [-2.17, 6.28, 22.98], [-2.2, 3.75, 25.13], [-0.08, 5.13, 27.53], [-2.45, 6.3, 27.8], [-9.0, 3.23, 61.58], [-0.51, 3.99, 61.96], [-7.44, -2.45, 61.63], [-3.63, 2.59, 60.18], [-1.12, 2.17, 60.27], [-9.64, 2.71, 59.19], [-7.98, 4.66, 58.63], [-3.88, 4.5, 58.28], [-1.32, 4.5, 58.13], [-6.42, 2.76, 57.86], [-9.1, -2.96, 56.31], [-3.36, 2.68, 55.9], [-0.72, 2.64, 55.76], [-7.56, 2.67, 55.41], [-6.13, 4.54, 54.33], [-3.58, 4.56, 53.97], [-0.98, 4.54, 53.9], [-8.91, 2.68, 53.03], [-3.58, 2.68, 52.3], [-7.57, 4.57, 52.2], [-0.65, 2.66, 50.42], [-6.38, 4.54, 50.07], [-9.69, -2.99, 50.02], [-4.68, 2.66, 50.02], [-2.78, 4.55, 49.58], [-0.67, 2.67, 47.79], [-9.64, -2.97, 47.35], [-4.62, 2.69, 47.35], [-7.94, 2.68, 47.29], [-2.79, 4.58, 46.95], [-6.74, 2.66, 45.17], [-10.73, -2.99, 45.07], [-5.41, 4.54, 44.34], [-2.45, 2.68, 43.46], [-10.73, 2.66, 43.39], [-8.18, 2.68, 43.04], [-6.76, 4.55, 41.95], [-2.73, 4.58, 41.61], [-0.09, 0.78, 41.47], [-5.21, 2.65, 41.06], [-7.91, 4.57, 39.63], [-2.17, 2.68, 39.22], [-10.4, 2.64, 39.09], [-6.37, 2.67, 38.73], [-4.94, 4.54, 37.66], [-2.39, 4.56, 37.3], [-10.67, -3.0, 37.23], [-7.72, 2.68, 36.35], [-2.39, 2.68, 35.62], [-6.38, 4.57, 35.52], [-10.3, 2.66, 33.65], [-5.11, 4.59, 33.41], [-8.58, -2.86, 33.48], [-3.45, 2.68, 33.19], [-1.4, 4.4, 33.03], [-10.22, 2.62, 31.03], [-8.09, -2.74, 31.01], [-3.47, 2.7, 30.56], [-7.02, 2.81, 30.04], [-1.19, 4.62, 30.24], [-9.0, -0.54, 61.58], [-0.51, 0.22, 61.96], [-7.44, 1.31, 61.63], [-3.63, -1.18, 60.18], [-1.12, 5.93, 60.27], [-9.64, -1.05, 59.19], [-7.98, 0.9, 58.63], [-3.88, 0.73, 58.28], [-1.32, 0.74, 58.13], [-6.42, -1.01, 57.86], [-9.1, 0.8, 56.31], [-3.36, -1.09, 55.9], [-0.72, 6.4, 55.76], [-7.56, -1.1, 55.41], [-6.13, 0.77, 54.33], [-3.58, 0.79, 53.97], [-0.98, 0.77, 53.9], [-8.91, -1.08, 53.03], [-3.58, -1.09, 52.3], [-7.57, 0.8, 52.2], [-0.65, 6.42, 50.42], [-6.38, 0.78, 50.07], [-9.69, 0.77, 50.02], [-4.68, -1.11, 50.02], [-2.78, 0.79, 49.58], [-0.67, 6.44, 47.79], [-9.64, 0.8, 47.35], [-4.62, -1.08, 47.35], [-7.94, -1.08, 47.29], [-2.79, 0.81, 46.95], [-6.74, -1.11, 45.17], [-10.73, 0.78, 45.07], [-5.41, 0.77, 44.34], [-2.45, 6.45, 43.46], [-10.73, -1.11, 43.39], [-8.18, -1.09, 43.04], [-6.76, 0.78, 41.95], [-2.73, 0.81, 41.61], [-0.09, 4.54, 41.47], [-5.21, -1.11, 41.06], [-7.91, 0.8, 39.63], [-2.17, 6.45, 39.22], [-10.4, -1.13, 39.09], [-6.37, -1.1, 38.73], [-4.94, 0.77, 37.66], [-2.39, 0.79, 37.3], [-10.67, 0.77, 37.23], [-7.72, -1.08, 36.35], [-2.39, 6.44, 35.62], [-6.38, 0.8, 35.52], [-10.64, -1.12, 34.36], [-5.13, 0.79, 33.4], [-8.56, 0.65, 33.48], [-3.37, -1.07, 33.29], [-1.4, 0.93, 33.02], [-10.01, -1.12, 30.4], [-8.18, 0.79, 30.99], [-3.22, 6.38, 30.61], [-6.5, -0.94, 30.45], [-1.63, 0.95, 30.11]], "largest_force_eV_per_A": 0.03}, "notes_on_the_results": {"warnings": ["The comparison with measurements had no search of the whole zone, and took every spin–orbit shift from r²SCAN, so it doesn't test how the edges of Bi₂In₄S₉ are found here."]}, "run_times": ["structure search with the learned potential PET-MAD and D3 (195 atoms): 585 s on 16 vCPUs (AMD EPYC).", "r²SCAN+rVV10 potentials and edges of a bulk crystal in our DFT code, 2 runs (5 to 30 atoms): 4 to 28 s each on 16 vCPUs (AMD EPYC).", "HSE06 band edges of a bulk crystal in our DFT code (5 atoms): 8 s on 16 vCPUs (AMD EPYC).", "HSE06 band edges of a bulk crystal in our DFT code (30 atoms): 12 s on 60 vCPUs (AMD EPYC).", "r²SCAN+rVV10 relaxation of a slab in our DFT code, 7 runs (75 to 195 atoms): 48 to 1,297 s each on 16 vCPUs (AMD EPYC, Intel Xeon).", "r²SCAN+rVV10 single point of a slab in our DFT code, 7 runs (75 to 195 atoms): 33 to 300 s each on 16 vCPUs (AMD EPYC, Intel Xeon).", "HSE06 band edges of BaMg₂P₂, at listed points and over the zone, in our DFT code (5 atoms): 10 s on 16 vCPUs (AMD EPYC).", "HSE06 band edges of Bi₂In₄S₉, at listed points and over the zone, in our DFT code (30 atoms): 33 s on 16 vCPUs (AMD EPYC).", "HSE06 band edges of Bi₂In₄S₉ over the zone, without and with spin–orbit coupling, each started from r²SCAN, in our DFT code (30 atoms): 1,197 s on 16 vCPUs (Intel Xeon)."]}